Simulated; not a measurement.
{"formula": "PS", "space_group": "P2_1/c", "property": "Bader charges", "method": {"name": "r²SCAN+rVV10, with Bader's analysis of the density", "program": "our DFT code", "known_error": "In our tests on over 100 crystals, our DFT code's and VASP's mean charges of an element differed by 0.01 e in the median, and by about 0.3 e at most, in perchlorates, where our DFT code's match a calculation with all the electrons."}, "notes": ["Sites are numbered by element in the order of the structure's list, and are given only where an element's atoms differ by 0.05 e or more.", "A Bader charge is not an oxidation state: in a salt it's usually smaller, and in an alloy it also counts how the atoms share the space.", "Our own script averages the atoms' charges, and gives any maximum of the density on a bond between two like atoms of a non-metal or metalloid to those atoms.", "The remaining notes are on the crystal's structure and ground state.", "The gap in r²SCAN+rVV10 is typically 20 to 30% too narrow, by our tests."], "structure": {"cell": {"a": 10.85, "b": 7.05, "c": 11.09, "beta": 115.17}, "sites": [["P", "4e", 0.1695, 0.1983, 0.2424], ["P", "4e", 0.1734, 0.6307, 0.2985], ["P", "4e", 0.2672, 0.0014, 0.154], ["P", "4e", 0.3303, 0.6817, 0.9428], ["S", "4e", 0.1158, 0.714, 0.6176], ["S", "4e", 0.2032, 0.056, 0.4238], ["S", "4e", 0.3165, 0.0785, 0.7997], ["S", "4e", 0.432, 0.6038, 0.8246]], "relaxed_in": "r²SCAN+rVV10", "starting_structure": "a guess, made by putting other elements into another crystal's structure, and relaxing or resizing it with learned potentials"}, "values": {"mean_charges_e": {"P": 0.61, "S": -0.61}, "charges_of_unlike_sites_e": {"P1": 0.58, "P2": 0.59, "P3": 0.61, "P4": 0.64}, "mean_basin_volumes_Å3": {"P": 20.1, "S": 27.9}}, "ground_state": {"method": "r²SCAN+rVV10", "program": "our DFT code", "energy_above_hull_meV_per_atom": 0, "magnetic_order": "none"}, "run_times": {"this_property": ["Our DFT code, r²SCAN+rVV10 single point with Bader charges (32 atoms, 48 k-points): 28 s on 16 vCPUs (AMD EPYC)."]}}